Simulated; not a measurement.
{"formula": "Sc2MnPd5", "space_group": "Pbam", "property": "orbital make-up of the electronic states", "method": {"name": "r²SCAN, with Löwdin's projections of the states", "program": "our DFT code", "known_error": "In our tests on 61 crystals, our DFT code and VASP agreed within 0.05 eV on a centre and 1 point on a share nine times in ten, but another choice of orbitals often changes a share by 10 to 60% of itself, and typically moves a centre by 0.1 eV, or by 0.3 for an early metal's d and 0.7 for a metal's p."}, "notes": ["Our DFT code projects the states on free atoms' orbitals, made orthogonal by Löwdin's method, and our own script averages over energy, so counts and shares are approximate.", "A shell's centre is the mean energy of the middle 80% of its filled states, over all its element's atoms, and its marks are the means around their 10% and 90% points. Its count includes its share of the bonds, so a formally empty shell has one too.", "Energies are from the Fermi level, and states are counted down to −12 eV, or −17 for Sc 3d. A shell may have gaps between its marks, so its centre is a mean and needn't be a level. Weight in a distant band can pull a mark far out, and the centre too.", "Densities of states are of both spins, and are converged to about 5%, except beside narrow peaks and in dips. Those at the Fermi level are averaged over about 0.1 eV, so beside a steep edge they take in its tail.", "The rest of the states lies in shells that aren't named, such as most elements' outer s, or in no orbital, as between the atoms. Most metals' empty p shells aren't projected on, so their neighbours' counts and shares take in part of that weight.", "The d shell of Sc is wide enough to take in part of the neighbours' states, so its weight in the filled states and at the Fermi level can be too high.", "The remaining notes are on the crystal's structure and ground state.", "r²SCAN can give a metal moments that are too large, or that the real one lacks, and can choose the wrong order."], "values": {"filled_shells": {"Sc 3d": {"electrons_per_atom": 1.7, "centre_eV": -3.1, "lower_mark_eV": -5.1, "upper_mark_eV": -0.7}, "Mn 3d": {"electrons_per_atom": 5.4, "centre_eV": -3.55, "lower_mark_eV": -5.1, "upper_mark_eV": -1.8}, "Pd 4d": {"electrons_per_atom": 9.3, "centre_eV": -3.57, "lower_mark_eV": -5.1, "upper_mark_eV": -2.0}}, "states_at_the_fermi_level_per_eV_per_atom": 0.37, "mean_states_per_eV_per_atom_in_ranges_from_the_fermi_level": {"−1.5 to 0 eV": 0.38, "−0.3 to 0 eV": 0.21, "0 to 0.3 eV": 0.42, "0 to 1.5 eV": 0.73}, "shares_at_the_fermi_level_percent": {"Sc 3d": 24, "Mn 3d": 21, "Pd 4d": 20, "the rest": 34}, "states_at_the_fermi_level_per_eV_per_atom_of_its_element": {"Sc 3d": 0.35, "Mn 3d": 0.64, "Pd 4d": 0.12}}, "structure": {"cell": {"a": 5.576, "b": 11.088, "c": 4.108}, "sites": [["Sc", "4g", 0.197, 0.3612, 0], ["Mn", "2b", 0, 0, 0.5], ["Pd", "2d", 0, 0.5, 0.5], ["Pd", "4g", 0.207, 0.1124, 0], ["Pd", "4h", 0.0515, 0.7544, 0.5]], "relaxed_in": "r²SCAN", "starting_structure": "a guess, made by putting other elements into another crystal's structure, and relaxing or resizing it with learned potentials"}, "ground_state": {"method": "r²SCAN", "program": "our DFT code", "energy_above_hull_meV_per_atom": 0, "magnetic_order": "ferromagnetic"}, "notes_on_the_results": {"notes": ["Within 1.5 eV of the Fermi level the density of states, per eV and atom and averaged over about 0.1 eV, is highest (1.25) at the upper end of that range. Within 1.5 eV of the Fermi level it is lowest (0.16) at −0.20 eV."]}, "run_times": {"this_property": ["Our DFT code, r²SCAN single point with density of states (16 atoms, 252 k-points, 1,152-point k-mesh for the density of states, spin-polarised): 2.0 min on 16 vCPUs (AMD EPYC)."]}}